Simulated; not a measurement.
{"formula": "Zr10Ge6C", "space_group": "P-31m", "property": "plasma frequency and Fermi velocity", "method": {"name": "r²SCAN", "program": "The DFT code and BoltzTraP2 26.3.1", "known_error": "In our tests on 28 metals, its plasma frequencies missed the measured ones by 13% in the median and were mostly too high, most of all in the magnets Fe and FeSn, at 1.7 and 2.6 times the measured."}, "notes": ["BoltzTraP2 interpolated the bands from 1372 irreducible k-points. The sums over the Fermi surface are at 300 K, without spin–orbit coupling. The plasma frequency is Drude's, unscreened. All electrons are taken to have one mean free path λ, which isn't calculated. Correlations that make electrons heavier are left out."], "values": {"plasma_frequency_eV": 2.36, "rms_fermi_velocity_1e5_m_per_s": 3.08, "resistivity_times_mean_free_path_1e-16_ohm_m2": 30.1, "lowest_plasma_frequency_eV": 1.8, "highest_plasma_frequency_eV": 3.19, "resistivity_times_mean_free_path_along_best_axis_1e-16_ohm_m2": 19.5, "resistivity_times_mean_free_path_along_worst_axis_1e-16_ohm_m2": 41.4}, "structure": {"cell": {"a": 8.046, "c": 5.661}, "sites": [["Zr", "2c", "1/3", "2/3", 0], ["Zr", "2d", "1/3", "2/3", 0.5], ["Zr", "6k", 0.2398, 0, 0.24], ["Ge", "6k", 0.396, 0, 0.7478], ["C", "1a", 0, 0, 0]], "relaxed_in": "r²SCAN", "starting_structure": "a guess, made by putting other elements into another crystal's structure, and relaxing or resizing it with learned potentials"}, "ground_state": {"method": "r²SCAN", "program": "dft", "energy_above_hull_meV_per_atom": 0, "magnetic_order": "none"}, "notes_on_the_results": {"notes": ["The plasma frequency is 1.80 eV in the ab plane and 3.19 along c, with a root mean square of 2.36. On their own k-mesh, these sums have 0.42 states per eV and atom at the Fermi level.", "The resistivity times λ is 41.4 × 10⁻¹⁶ Ω m² in the ab plane and 19.5 along c, with a harmonic mean of 30.1."]}, "run_times": {"this_property": ["r²SCAN single point with band energies, 10 runs (17 atoms, 175 k-points): from 9 s (bands at 44 k-points) to 47 s (bands at 686 k-points) on 16 vCPUs, summing to 5.3 min.", "BoltzTraP2, band interpolation and Boltzmann transport, 5 runs (17 atoms, 10 bands): from 4 s (44 irreducible k-points) to 14 s (1,372 irreducible k-points) on 4 vCPUs (Intel Xeon), summing to 31 s.", "Together these used 87 vCPU-minutes."]}}